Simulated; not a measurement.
{"material": "amorphous Sb₂₂Ge₁₈S₆₀", "family": "chalcogenide glasses", "design": {"Ge": 18, "As": 0, "Sb": 22, "Si": 0, "Ga": 0, "chalcogens": {"S": 100}}, "nominal_atomic_percent": {"Sb": 22, "Ge": 18, "S": 60.0}, "method": "One small cell of this glass, which a learned potential quenched from the melt. r²SCAN-D3 in the DFT code relaxed the atoms without spin, in a cell whose volume the potential had set, and HSE06 was run on the result. A gap lies between a cell's highest filled and lowest empty levels at Γ. The gap without tail states leaves about four orbitals per hundred atoms out of each band. The formation energy is from the elements' crystals, with no correction. The quench is many orders of magnitude faster than any real melt's, and the glass has no hydrogen or pores, so a deposited film may be denser or lighter. This composition may crystallise or unmix when it is really melted. In tests r²SCAN-D3 lowered the potential's resting cells by 20 to 75 meV/atom, so the potential's structures are approximate.", "check_against_measurements": "None of these values has been checked against measurements.", "atoms_in_the_cell": {"Ge": 15, "S": 49, "Sb": 18}, "shows_crystalline_order": false, "formation_energy_ev_per_atom": -0.247, "r2scan_gap_ev": 1.635, "r2scan_gap_without_tail_states_ev": 2.186, "hse06_gap_ev": 2.075, "hse06_gap_without_tail_states_ev": 2.683, "relaxation": {"converged": true, "steps": 23, "energy_change_ev": -5.409, "largest_force_left_ev_per_angstrom": 0.038}, "structure_from_the_learned_potential": {"cubic_cell_side_angstrom": 13.224, "positions_angstrom": {"Ge": [[6.405, 6.759, 9.991], [6.969, 7.972, 1.273], [0.774, 10.389, 0.46], [7.206, 11.316, 6.564], [12.378, 0.006, 1.693], [2.463, 3.437, 0.444], [6.715, 1.979, 11.769], [12.595, 12.757, 8.851], [1.5, 1.916, 7.73], [1.665, 12.039, 6.463], [3.96, 9.497, 1.136], [6.21, 3.791, 5.66], [6.723, 3.348, 9.104], [11.417, 5.84, 7.891], [4.295, 0.59, 5.702]], "S": [[6.163, 12.97, 11.738], [2.51, 9.756, 12.467], [11.858, 8.861, 5.081], [5.948, 9.404, 6.729], [11.249, 0.565, 13.091], [3.903, 1.86, 1.128], [9.103, 4.082, 0.809], [8.426, 2.361, 10.242], [0.769, 2.349, 5.661], [10.203, 7.713, 8.025], [4.63, 11.905, 1.511], [0.966, 2.428, 12.378], [0.054, 6.007, 6.654], [8.209, 2.876, 4.424], [4.307, 7.389, 9.584], [2.235, 9.899, 6.674], [12.704, 2.03, 2.546], [7.801, 0.837, 1.653], [0.021, 6.508, 12.905], [0.687, 11.316, 9.955], [3.674, 7.604, 4.339], [9.066, 7.765, 0.596], [5.076, 2.937, 10.534], [10.26, 5.699, 4.297], [1.7, 4.602, 2.218], [9.378, 10.908, 6.25], [12.106, 5.472, 9.972], [6.354, 2.133, 7.283], [7.115, 12.35, 8.54], [13.069, 1.709, 9.204], [1.224, 12.479, 1.193], [2.868, 3.647, 7.983], [2.516, 12.747, 4.52], [12.686, 12.327, 6.642], [5.784, 9.032, 12.944], [3.401, 5.132, 12.549], [6.934, 9.088, 3.225], [2.76, 0.063, 8.034], [4.348, 2.665, 4.502], [6.41, 12.539, 4.764], [7.432, 8.731, 9.86], [0.676, 9.248, 2.382], [10.538, 12.416, 9.674], [7.153, 5.41, 8.365], [6.653, 5.703, 11.945], [11.967, 10.261, 12.752], [5.9, 6.121, 1.957], [10.222, 3.981, 7.484], [11.509, 11.951, 3.284]], "Sb": [[12.038, 2.866, 0.318], [9.45, 8.438, 5.797], [6.044, 7.018, 4.249], [9.14, 0.485, 8.128], [8.601, 0.435, 4.031], [2.163, 6.62, 0.867], [12.209, 9.588, 10.369], [6.989, 11.836, 0.61], [9.076, 5.824, 12.275], [3.993, 9.975, 4.941], [12.578, 6.499, 4.338], [10.636, 3.428, 5.141], [5.24, 9.65, 9.266], [6.821, 3.131, 1.004], [0.611, 7.106, 10.609], [11.465, 9.576, 2.596], [2.456, 4.16, 5.605], [3.596, 13.191, 12.814]]}}, "structure_relaxed_by_dft": {"cubic_cell_side_angstrom": 13.224, "positions_angstrom": {"Ge": [[6.501, 6.976, 10.214], [7.24, 8.447, 1.235], [0.754, 10.35, 0.587], [7.121, 11.256, 6.674], [12.24, 13.169, 1.306], [2.371, 3.509, 0.182], [6.43, 2.426, 11.988], [12.436, 12.291, 8.496], [1.362, 1.484, 7.809], [1.885, 11.671, 6.443], [4.083, 9.589, 1.17], [6.351, 3.897, 5.653], [6.747, 3.652, 9.288], [11.658, 5.884, 7.907], [4.589, 0.48, 6.159]], "S": [[5.916, 0.217, 11.632], [2.476, 9.641, 12.625], [11.681, 9.024, 4.979], [5.568, 9.762, 7.094], [11.38, 0.369, 12.517], [3.846, 1.996, 0.942], [9.081, 4.083, 0.998], [8.28, 2.867, 10.724], [0.868, 1.809, 5.649], [10.344, 7.701, 8.007], [4.656, 12.03, 1.364], [1.123, 2.437, 11.952], [0.275, 6.385, 6.812], [8.035, 2.847, 4.43], [4.444, 7.668, 9.769], [2.178, 9.499, 6.621], [12.468, 2.039, 2.025], [7.853, 0.709, 1.721], [13.025, 6.599, 13.078], [0.366, 10.749, 9.642], [3.426, 6.82, 4.581], [9.205, 7.878, 0.369], [4.936, 3.335, 10.542], [10.565, 5.802, 4.032], [1.476, 4.341, 2.052], [9.109, 10.652, 5.97], [12.141, 5.427, 10.022], [6.705, 2.425, 7.468], [7.132, 12.49, 8.512], [12.78, 1.237, 9.064], [1.159, 12.458, 1.224], [2.622, 3.279, 8.128], [3.098, 12.419, 4.751], [12.903, 12.114, 6.304], [5.778, 9.187, 12.883], [3.273, 5.372, 12.578], [7.574, 10.23, 2.518], [2.551, 12.829, 8.269], [4.48, 2.516, 4.753], [6.563, 12.637, 4.932], [7.673, 8.863, 10.033], [0.462, 9.262, 2.518], [10.33, 11.908, 8.865], [7.286, 5.678, 8.585], [6.595, 5.916, 12.181], [11.97, 10.302, 12.879], [6.254, 6.775, 2.305], [10.632, 4.028, 7.249], [11.119, 12.08, 2.853]], "Sb": [[12.017, 2.714, 12.925], [9.518, 8.188, 5.716], [5.73, 7.641, 4.588], [9.064, 0.736, 8.055], [8.797, 0.572, 5.009], [1.978, 6.569, 1.078], [11.792, 9.38, 10.566], [7.064, 11.89, 0.525], [9.021, 5.71, 12.376], [3.27, 9.277, 4.364], [12.991, 5.867, 4.456], [11.292, 3.604, 4.933], [5.49, 9.909, 9.601], [6.891, 2.962, 1.394], [0.504, 7.159, 10.809], [11.224, 9.576, 2.597], [2.447, 3.697, 5.694], [3.609, 0.07, 12.663]]}}, "run_times": ["a learned potential's quench at 0.5 K/ps in LAMMPS, 4 melts to a run, 4 runs (400 atoms): 8,030 to 8,087 s each on 4 vCPUs (Intel Xeon).", "a learned potential's quench of 6 small cells in LAMMPS (82 atoms): 236 s on 4 vCPUs (AMD EPYC).", "r²SCAN-D3 relaxation, 6 runs (80 to 82 atoms): 152 to 346 s each on 16 vCPUs (AMD EPYC, Intel Xeon).", "r²SCAN-D3 single point, 6 runs (80 to 82 atoms): 9 to 36 s each on 16 vCPUs (AMD EPYC, Intel Xeon).", "HSE06 single point, 6 runs (80 to 82 atoms): 72 to 149 s each on 16 vCPUs (AMD EPYC, Intel Xeon)."]}